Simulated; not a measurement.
{"material": "F-43m VFeSb(110) on Pm-3m ScF₃(110)", "family": "junctions of semiconductors and insulators", "design": {"substrate": "ScF3", "film": "VFeSb", "fit": 1}, "method": "One abrupt interface between two stoichiometric slabs in vacuum, at 0 K, with the film strained to the substrate. Indices are on the axes of each space group's standard setting. Each crystal was relaxed beforehand in r²SCAN+rVV10 in VASP. The learned potential PET-MAD ranked its faces and endings, and with D3 chose the arrangement, and but for magnetic metals and some other magnets set the film's thinning and inner displacements and each slab's far face, which DFT holds as they are. r²SCAN+rVV10 in our DFT code (PAW, 480 eV, dipole correction) relaxed up to 6 Å on each side of the interface, and the same atoms of each slab alone, for up to three pairs of endings. The values are those of the pair with the highest work of separation less the cost of its two cuts, which is the potential's less what the bare slabs gain in DFT. Band edges are those of the unstrained bulk crystals in HSE06, plus any spin–orbit shift from r²SCAN in VASP, lined up by the atoms' potentials in each slab's middle, and followed to the interface along any field there.", "check_against_measurements": {"summary": "The valence offsets were compared with published measurements on 103 pairs, whatever face was measured, and the conduction offsets on 40, many of them derived from measured gaps. They were 0.91 and 0.93 eV off (root mean square). Half of the valence offsets were within 0.38 eV, but 19 missed by over 1 eV, and the worst by 3.9 eV. Sorted afterwards, those with a face that is said to be made neutral by a partly filled plane, or with a warning of a field, did no better than predicting no change, and those with a gap of over 6 eV were about 1.2 eV off. The work and the dipole are unchecked. About a fifth of the library was added after this comparison: most of its magnets, ordered alloys and semimetals, every crystal of over 24 atoms, and those with Pr, Nd or a noble gas.", "properties": {"valence offset": {"bar": "missed, with a mean error in a change of 0.92 eV, against a bar of 0.35 and 1.76 for predicting no change", "least_change_taken_as_resolved": "0.95 eV"}, "conduction offset": {"bar": "missed, with a mean error in a change of 0.70 eV, against a bar of 0.35 and 1.42 for predicting no change", "least_change_taken_as_resolved": "0.95 eV"}}}, "known_limit": "Our DFT code often warns that a k-mesh, which is shifted off Γ, lacks the crystal's symmetry. For 107 bulk crystals with that warning, the HSE06 gaps were within 0.1 eV of VASP's. Its effect on the slabs is untested.", "warnings": ["Nothing tests how far the two crystals would react in time, or whether this interface could be grown. Other faces, endings or oxygen contents can give very different values."], "caution": "Some of these results are doubtful; see the notes after them.", "substrate": {"formula": "ScF3", "space_group": "Pm-3m", "lattice_lengths_A": [4.032, 4.032, 4.032], "face": "(110)", "cells_in_the_ending": 1, "outer_planes_before_relaxing": "F, ScF at 1.4 Å, F₂ at 2.9 Å (the cut goes through a plane of F₂, and leaves it partly filled, with F)", "on_the_relaxed_bare_face": "each element's outermost atom lies at a depth of 0.0 Å for F and 1.8 Å for Sc", "hse06_gap_eV": 8.79, "r2scan_rvv10_gap_without_spin_orbit_coupling_eV": 6.98, "spin_orbit_coupling_included": false, "bare_ionisation_energy_eV": 12.95, "bare_electron_affinity_eV": 4.16}, "film": {"formula": "VFeSb", "space_group": "F-43m", "lattice_lengths_A": [5.738, 5.738, 5.738], "face": "(110)", "cells_in_the_ending": 1, "outer_planes_before_relaxing": "VFeSb, VFeSb at 2.0 Å", "on_the_relaxed_bare_face": "each element's outermost atom lies at a depth of 0.0 Å for Sb, 0.4 Å for Fe and 0.5 Å for V", "note": "The lattice lengths are the unstrained crystal's, and the bare levels the strained film's.", "hse06_gap_eV": 1.44, "r2scan_rvv10_gap_without_spin_orbit_coupling_eV": 0.6, "spin_orbit_coupling_included": true, "bare_ionisation_energy_eV": 4.93, "bare_electron_affinity_eV": 3.49}, "fit": "1 cell of VFeSb(110) on 1 of ScF₃(110), with [1-10] along [001], in 23.0 Å² and 61 atoms; the film is strained by −0.6% and −0.6% in the plane and +0.9% along its normal", "values": {"valence_offset_eV": 6.41, "conduction_offset_eV": -0.93, "work_of_separation_J_per_m2": 1.2, "shortest_distance_across_A": 1.94, "interface_dipole_eV": -1.61, "alignment": "straddling (type I), with the lower conduction edge in VFeSb and the higher valence edge in VFeSb"}, "standard_errors": {}, "definitions": {"valence_offset_eV": "The film's valence edge less the substrate's.", "conduction_offset_eV": "The film's conduction edge less the substrate's.", "work_of_separation_J_per_m2": "The energy to part the interface into two relaxed slabs, with the film still strained.", "shortest_distance_across_A": "The shortest distance between an atom of the substrate and one of the film.", "interface_dipole_eV": "How far joining raises the film's levels against the substrate's, from where a common vacuum level puts them."}, "search": ["the learned potential PET-MAD, with D3's dispersion, relaxed 32 placings, and has a work of separation of 1.16 J/m² for this one", "ScF₃ ends, before relaxing and in one cell of its face, in F, ScF at 1.4 Å, F₂ at 2.9 Å (the cut goes through a plane of F₂, and leaves it partly filled, with F)", "VFeSb ends, before relaxing and in one cell of its face, in VFeSb, VFeSb at 2.0 Å"], "other_endings": [], "bonding": "shortest distance across 1.94 Å (V–F, the film's atom first); contacts within 1.17 times their covalent radii and 0.7 Å of both atoms' shortest: V–F 4.4 per nm² at 1.94 Å, Sb–Sc 4.4 per nm² at 3.01 Å", "structure": {"cell_A": [[4.032, 0.0, 0.0], [0.0, 5.701, 0.0], [0.0, 0.0, 56.0]], "symbols": "F Sc F F F Sc F F F Sc F F F Sc F F F Sc F F F Sc F F F Sc F F V Fe Sb V Fe Sb V Fe Sb V Fe Sb V Fe Sb V Fe Sb V Fe Sb V Fe Sb V Fe Sb V Fe Sb V Fe Sb", "substrate_atoms": 28, "positions_from_the_learned_potential_A": [[4.03, 0.72, 6.85], [0.01, 0.01, 8.54], [2.02, 5.47, 8.57], [4.03, 4.08, 9.77], [0.0, 1.38, 9.94], [0.0, 2.85, 11.33], [2.02, 2.85, 11.36], [0.0, 1.43, 12.75], [0.0, 4.28, 12.75], [0.0, 0.0, 14.17], [2.02, 0.0, 14.17], [0.0, 4.28, 15.6], [0.0, 1.43, 15.6], [0.0, 2.85, 17.02], [2.02, 2.85, 17.02], [0.0, 1.43, 18.45], [0.0, 4.28, 18.45], [0.0, 0.0, 19.87], [2.02, 0.0, 19.87], [0.0, 4.28, 21.3], [0.0, 1.43, 21.3], [0.0, 2.84, 22.68], [2.02, 2.88, 22.76], [4.03, 1.26, 23.99], [4.03, 4.07, 24.32], [0.0, 5.69, 25.48], [2.02, 5.62, 25.6], [4.02, 1.63, 26.66], [4.03, 1.57, 48.73], [2.02, 2.93, 48.73], [4.03, 4.46, 49.15], [2.02, 4.29, 47.01], [4.03, 0.06, 46.93], [2.01, 1.44, 46.79], [4.03, 1.46, 44.8], [2.01, 2.86, 44.78], [4.03, 4.31, 44.89], [2.01, 4.27, 42.8], [4.03, 5.68, 42.8], [2.01, 1.42, 42.8], [4.03, 1.42, 40.76], [2.01, 2.83, 40.76], [4.03, 4.27, 40.76], [2.01, 4.27, 38.71], [4.03, 5.68, 38.71], [2.01, 1.42, 38.71], [4.03, 1.42, 36.66], [2.01, 2.83, 36.66], [4.03, 4.27, 36.66], [2.01, 4.27, 34.62], [4.03, 5.68, 34.61], [2.01, 1.42, 34.61], [4.03, 1.46, 32.59], [2.02, 2.87, 32.63], [4.03, 4.31, 32.54], [2.02, 4.33, 30.47], [4.03, 0.07, 30.54], [2.01, 1.46, 30.6], [4.03, 1.74, 28.59], [2.02, 2.98, 28.71], [0.0, 4.52, 28.35]], "relaxed_positions_A": [[4.03, 0.72, 6.85], [0.01, 0.01, 8.54], [2.02, 5.47, 8.57], [4.03, 4.08, 9.77], [0.0, 1.38, 9.94], [0.0, 2.85, 11.33], [2.02, 2.85, 11.36], [0.0, 1.43, 12.75], [0.0, 4.28, 12.75], [0.0, 0.0, 14.17], [2.02, 0.0, 14.17], [0.0, 4.28, 15.6], [0.0, 1.43, 15.6], [0.0, 2.85, 17.02], [2.02, 2.85, 17.02], [0.0, 1.43, 18.45], [0.0, 4.28, 18.45], [0.0, 0.0, 19.87], [2.02, 0.0, 19.87], [0.0, 4.28, 21.3], [0.0, 1.43, 21.3], [-0.0, 2.84, 22.72], [2.02, 2.89, 22.72], [4.03, 1.28, 23.98], [4.03, 4.11, 24.29], [-0.0, 5.7, 25.52], [2.01, 5.67, 25.51], [4.03, 1.7, 26.62], [4.03, 1.63, 48.7], [2.02, 2.99, 48.7], [4.03, 4.53, 49.12], [2.02, 4.36, 46.98], [4.03, 0.12, 46.9], [2.01, 1.51, 46.76], [4.03, 1.53, 44.77], [2.01, 2.93, 44.75], [4.03, 4.38, 44.87], [2.02, 4.34, 42.77], [4.03, 5.74, 42.77], [2.02, 1.49, 42.77], [4.03, 1.48, 40.73], [2.02, 2.89, 40.73], [4.03, 4.34, 40.73], [2.02, 4.34, 38.68], [4.03, 5.74, 38.68], [2.02, 1.49, 38.68], [4.03, 1.48, 36.63], [2.02, 2.89, 36.63], [4.03, 4.34, 36.63], [2.02, 4.34, 34.59], [4.03, 5.74, 34.59], [2.02, 1.49, 34.59], [4.03, 1.49, 32.57], [2.02, 2.9, 32.57], [4.03, 4.35, 32.52], [2.02, 4.29, 30.44], [4.03, 0.06, 30.46], [2.02, 1.44, 30.57], [4.03, 1.71, 28.56], [2.02, 2.97, 28.67], [0.0, 4.52, 28.29]], "largest_force_eV_per_A": 0.03}, "notes_on_the_results": {"warnings": ["ScF₃'s bare levels, and so the dipole, are those of its partly filled plane, and may be far from a real surface's. So may the line-up, where the crystals hardly bond.", "Alone, the slab of VFeSb has states deep in its gap, as a face that isn't fully reconstructed does. Its bare levels, the dipole and the work may therefore be far from a real surface's, and so may the line-up where the crystals hardly bond.", "Alone, the slab of ScF₃ has rearranged, moving an atom of F by 1.4 Å. Its bare levels are that slab's, and the work is measured against it."]}, "run_times": ["structure search with the learned potential PET-MAD and D3 (61 atoms): 149 s on 16 vCPUs (AMD EPYC).", "r²SCAN+rVV10 potentials and edges of a bulk crystal in our DFT code, 2 runs (3 to 4 atoms): 6 to 7 s each on 16 vCPUs (AMD EPYC, Intel Xeon).", "HSE06 band edges of a bulk crystal in our DFT code, 2 runs (3 to 4 atoms): 5 to 13 s each on 16 vCPUs (AMD EPYC).", "r²SCAN+rVV10 relaxation of a slab in our DFT code, 3 runs (28 to 61 atoms): 28 to 754 s each on 16 vCPUs (Intel Xeon).", "r²SCAN+rVV10 single point of a slab in our DFT code, 3 runs (28 to 61 atoms): 23 to 98 s each on 16 vCPUs (Intel Xeon)."]}